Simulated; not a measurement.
{"formula": "Sr2CuIn8", "space_group": "P4/mmm", "property": "plasma frequency and Fermi velocity", "method": {"name": "r²SCAN", "program": "The DFT code and BoltzTraP2 26.3.1", "known_error": "In our tests on 28 metals, its plasma frequencies missed the measured ones by 13% in the median and were mostly too high, most of all in the magnets Fe and FeSn, at 1.7 and 2.6 times the measured."}, "notes": ["BoltzTraP2 interpolated the bands from 3318 irreducible k-points. The sums over the Fermi surface are at 300 K, without spin–orbit coupling. The plasma frequency is Drude's, unscreened. All electrons are taken to have one mean free path λ, which isn't calculated. Correlations that make electrons heavier are left out."], "structure": {"cell": {"a": 4.788, "c": 12.459}, "sites": [["Sr", "2g", 0, 0, 0.3063], ["Cu", "1a", 0, 0, 0], ["In", "2e", 0, 0.5, 0.5], ["In", "2h", 0.5, 0.5, 0.2966], ["In", "4i", 0, 0.5, 0.1189]], "relaxed_in": "r²SCAN", "starting_structure": "a guess, made by putting other elements into a known structure and scaling its cell"}, "values": {"plasma_frequency_eV": 5.53, "rms_fermi_velocity_1e5_m_per_s": 8.16, "resistivity_times_mean_free_path_1e-16_ohm_m2": 14.0, "lowest_plasma_frequency_eV": 4.52, "highest_plasma_frequency_eV": 5.97, "resistivity_times_mean_free_path_along_best_axis_1e-16_ohm_m2": 12.4, "resistivity_times_mean_free_path_along_worst_axis_1e-16_ohm_m2": 18.8}, "ground_state": {"method": "r²SCAN", "program": "dft", "energy_above_hull_meV_per_atom": 79, "magnetic_order": "none"}, "notes_on_the_results": {"notes": ["The plasma frequency is 5.97 eV in the ab plane and 4.52 along c, with a root mean square of 5.53. On their own k-mesh, these sums have 0.46 states per eV and atom at the Fermi level.", "The resistivity times λ is 12.4 × 10⁻¹⁶ Ω m² in the ab plane and 18.8 along c, with a harmonic mean of 14.0."]}, "run_times": {"this_property": ["r²SCAN single point with band energies (11 atoms, 144 k-points, bands at 40 k-points): 21 s on 4 vCPUs (AMD EPYC).", "r²SCAN single point with band energies, 11 runs (11 atoms, 144 k-points): from 12 s (bands at 84 k-points) to 66 s (bands at 1,659 k-points) on 16 vCPUs (AMD EPYC), summing to 6.5 min.", "BoltzTraP2, band interpolation and Boltzmann transport, 5 runs (11 atoms, 7 bands): from 6 s (40 irreducible k-points) to 14 s (1,245 irreducible k-points) on 4 vCPUs (AMD EPYC), summing to 45 s.", "BoltzTraP2, band interpolation and Boltzmann transport (11 atoms, 7 bands, 3,318 irreducible k-points): 43 s on 32 vCPUs (AMD EPYC).", "Together these used 2.2 vCPU-hours."]}}